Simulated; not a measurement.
{"formula": "CaFe3N3", "space_group": "P2_1/m", "property": "Bader charges", "method": {"name": "r²SCAN, with Bader's analysis of the density", "program": "our DFT code", "known_error": "In our tests on over 100 crystals, our DFT code's and VASP's mean charges of an element differed by 0.01 e in the median, and by about 0.3 e at most, in perchlorates, where our DFT code's match a calculation with all the electrons."}, "notes": ["Sites are numbered by element in the order of the structure's list, and are given only where an element's atoms differ by 0.05 e or more.", "A Bader charge is not an oxidation state: in a salt it's usually smaller, and in an alloy it also counts how the atoms share the space.", "Our own script averages the atoms' charges, and gives any maximum of the density on a bond between two like atoms of a non-metal or metalloid to those atoms.", "The remaining notes are on the crystal's structure and ground state.", "r²SCAN can choose the wrong magnetic order, or give one to a crystal that really has none."], "caution": "The crystal's structure or ground state is in some doubt; see the notes after the results.", "values": {"mean_charges_e": {"Ca": 1.49, "Fe": 1.01, "N": -1.5}, "charges_of_unlike_sites_e": {"Fe1": 1.08, "Fe2": 0.95, "Fe3": 0.99}, "mean_basin_volumes_Å3": {"Ca": 11.5, "Fe": 10.4, "N": 13.0}}, "structure": {"cell": {"a": 7.7, "b": 3.057, "c": 7.762, "beta": 116.61}, "sites": [["Ca", "2e", 0.1634, 0.25, 0.244], ["Fe", "2e", 0.1276, 0.25, 0.6421], ["Fe", "2e", 0.575, 0.25, 0.2892], ["Fe", "2e", 0.7012, 0.25, 0.0325], ["N", "2e", 0.1307, 0.25, 0.8948], ["N", "2e", 0.5824, 0.25, 0.7557], ["N", "2e", 0.8326, 0.25, 0.4967]], "relaxed_in": "r²SCAN", "starting_structure": "a guess, made by putting other elements into another crystal's structure, and relaxing or resizing it with learned potentials"}, "ground_state": {"method": "r²SCAN", "program": "our DFT code", "energy_above_hull_meV_per_atom": 0, "magnetic_order": "antiferromagnetic"}, "notes_on_the_results": {"notes": ["The remaining notes are on the crystal's structure and ground state.", "In its magnetic order, a distortion strains the crystal by up to 0.5% and shifts atoms by up to 0.04 Å, which is averaged out in the structure that is given.", "Calculated moments can open a gap as narrow as this crystal's in one that is really a metal, as r²SCAN's do in TaSe₂, though a real gap may also be wider."]}, "run_times": {"this_property": ["Our DFT code, r²SCAN single point with Bader charges (28 atoms, 144 k-points, spin-polarised): 2.0 min on 16 vCPUs (AMD EPYC)."]}}